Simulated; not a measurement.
{"series": "Reactions of TaF5 in the gas: insertion at Ta–F", "what_changes": "the other molecule", "about": "These values are gathered from the members' own records, and the series may have further members that aren't given here. A pair of members is compared in the methods that have both. The methods disagree on it if two put it in opposite orders, each by more than any stated margin, and it's otherwise too close to tell if one is within that margin. Signs are counted likewise. A percentage is null where the mean size is within the margin. Agreement between methods doesn't show that they're right.", "quantities": [{"quantity": "the reaction's enthalpy at 298 K, in kJ/mol", "methods_and_checks": ["Single points in def2-TZVPD in PySCF, on ωB97X-D3(BJ) structures (or in a few cases ωB97X-V's) that the learned potential OrbMol-v2 proposed, with harmonic thermal terms. Each is one reaction of free molecules in the gas, which was listed by rule, and the pair may react faster in another way. Against measurements on small molecules, ωB97M-V missed three of our five marks. Its reaction enthalpies are off by 7 kJ/mol on average (8%) in 27 cases with no transition metal, which passed, and by 20 (24%) in 14 with one, which missed. Its 16 rates of abstraction are off threefold on average, which passed. Its 12 other rates are off twentyfold, and their changes between like cases by 106%, which missed. The worst are its only two of transition metals: Ti(NMe2)4 with NH3 is ten million times too slow, for no known reason, and Fe(CO)4 with H2, which changes spin, 20,000 times too fast. Its 20 activation energies are off by 7 kJ/mol (42%), which missed. In that order CCSD(T), which lacks that Ti case, is off by 6%, 16%, elevenfold, eightfold and 21%. Four more cases have no calculated rate. Nearly all the rates are of silanes and germanes, and none is of Mo, W, Ru, Rh or Ir, nor of an exchange between centres, a silylation, an addition to an oxo or a transfer of O."], "members": [{"member": "TaF5 + SiCl2 → Ta(SiCl2F)F4", "note": "Its own record has doubts.", "ωB97M-V": -91.4, "PW6B95-D3(BJ)": -100.2, "PBE0-D3(BJ)": -110.6, "r²SCAN-D4": -110.1}, {"member": "TaF5 + SiF2 → Ta(SiF3)F4", "note": "Its own record has doubts.", "ωB97M-V": -83.3, "PW6B95-D3(BJ)": -95.3, "PBE0-D3(BJ)": -106.6, "r²SCAN-D4": -108.7}, {"member": "TaF5 + SiH2 → Ta(SiH2F)F4", "note": "Its own record has doubts.", "ωB97M-V": -165.2, "PW6B95-D3(BJ)": -179.2, "PBE0-D3(BJ)": -186.2, "r²SCAN-D4": -186.1}, {"member": "TaF5 + SiHCl → Ta(SiHClF)F4", "note": "Its own record has doubts.", "ωB97M-V": -135.1, "PW6B95-D3(BJ)": -146.0, "PBE0-D3(BJ)": -154.7, "r²SCAN-D4": -155.2}], "agreement": {"margin": 4.0, "all methods": {"on_each_member's_sign": {"agree": 4, "disagree": 0}, "on_each_pair's_order": {"agree": 5, "disagree": 0, "too_close_to_tell": 1}}, "PW6B95-D3(BJ) against ωB97M-V": {"on_each_member's_sign": {"agree": 4, "disagree": 0}, "on_each_pair's_order": {"agree": 6, "disagree": 0}, "mean_difference": -11.4, "mean_absolute_difference_as_percent_of_the_mean_size": 9.6, "mean_absolute_difference_in_changes_between_members_as_percent_of_their_mean_size": 5.8}, "PBE0-D3(BJ) against ωB97M-V": {"on_each_member's_sign": {"agree": 4, "disagree": 0}, "on_each_pair's_order": {"agree": 5, "disagree": 0, "too_close_to_tell": 1}, "mean_difference": -20.8, "mean_absolute_difference_as_percent_of_the_mean_size": 17.5, "mean_absolute_difference_in_changes_between_members_as_percent_of_their_mean_size": 4.7}, "r²SCAN-D4 against ωB97M-V": {"on_each_member's_sign": {"agree": 4, "disagree": 0}, "on_each_pair's_order": {"agree": 5, "disagree": 0, "too_close_to_tell": 1}, "mean_difference": -21.3, "mean_absolute_difference_as_percent_of_the_mean_size": 17.9, "mean_absolute_difference_in_changes_between_members_as_percent_of_their_mean_size": 7.2}}}]}